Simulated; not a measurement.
{"material": "P-3m1 BaMg₂Sb₂(0001) on P6₃/m Ca₅P₃O₁₂F(0001)", "family": "junctions of semiconductors and insulators", "design": {"substrate": "Ca5P3O12F", "film": "BaMg2Sb2", "fit": 1}, "method": "One abrupt interface between two stoichiometric slabs in vacuum, at 0 K, with the film strained to the substrate. Indices are on the axes of each space group's standard setting. Each crystal was relaxed beforehand in r²SCAN+rVV10 in VASP. The learned potential PET-MAD ranked its faces and endings, and with D3 chose the arrangement, and but for magnetic metals and some other magnets set the film's thinning and inner displacements and each slab's far face, which DFT holds as they are. r²SCAN+rVV10 in our DFT code (PAW, 480 eV, dipole correction) relaxed up to 6 Å on each side of the interface, and the same atoms of each slab alone, for up to three pairs of endings. The values are those of the pair with the highest work of separation less the cost of its two cuts, which is the potential's less what the bare slabs gain in DFT. Band edges are those of the unstrained bulk crystals in HSE06, plus any spin–orbit shift from r²SCAN in VASP, lined up by the atoms' potentials in each slab's middle, and followed to the interface along any field there.", "check_against_measurements": {"summary": "The valence offsets were compared with published measurements on 103 pairs, whatever face was measured, and the conduction offsets on 40, many of them derived from measured gaps. They were 0.91 and 0.93 eV off (root mean square). Half of the valence offsets were within 0.38 eV, but 19 missed by over 1 eV, and the worst by 3.9 eV. Sorted afterwards, those with a face that is said to be made neutral by a partly filled plane, or with a warning of a field, did no better than predicting no change, and those with a gap of over 6 eV were about 1.2 eV off. The work and the dipole are unchecked. About a fifth of the library was added after this comparison: most of its magnets, ordered alloys and semimetals, every crystal of over 24 atoms, and those with Pr, Nd or a noble gas.", "properties": {"valence offset": {"bar": "missed, with a mean error in a change of 0.92 eV, against a bar of 0.35 and 1.76 for predicting no change", "least_change_taken_as_resolved": "0.95 eV"}, "conduction offset": {"bar": "missed, with a mean error in a change of 0.70 eV, against a bar of 0.35 and 1.42 for predicting no change", "least_change_taken_as_resolved": "0.95 eV"}}}, "warnings": ["Only those faces of Ca₅P₃O₁₂F that have small cells were tried, so it may have one of lower energy.", "Nothing tests how far the two crystals would react in time, or whether this interface could be grown. Other faces, endings or oxygen contents can give very different values."], "caution": "Some of these results are doubtful; see the notes after them.", "substrate": {"formula": "Ca5P3O12F", "space_group": "P6_3/m", "lattice_lengths_A": [9.32, 9.32, 6.859], "face": "(0001)", "cells_in_the_ending": 1, "outer_planes_before_relaxing": "Ca, O₃ at 0.5 Å, Ca₃P₃O₆F at 1.7 Å, O₃ at 3.0 Å (the cut goes through a plane of Ca₂, and leaves it partly filled, with Ca)", "on_the_relaxed_bare_face": "each element's outermost atom lies at a depth of 0.0 Å for Ca, 0.2 Å for O, 1.3 Å for F and 1.4 Å for P", "hse06_gap_eV": 7.54, "r2scan_rvv10_gap_without_spin_orbit_coupling_eV": 6.38, "spin_orbit_coupling_included": false, "bare_ionisation_energy_eV": 7.17, "bare_electron_affinity_eV": -0.38}, "film": {"formula": "BaMg2Sb2", "space_group": "P-3m1", "lattice_lengths_A": [4.776, 4.776, 8.149], "face": "(0001)", "cells_in_the_ending": 1, "outer_planes_before_relaxing": "Mg, Sb at 0.9 Å", "on_the_relaxed_bare_face": "each element's outermost atom lies at a depth of 0.0 Å for Mg, 0.6 Å for Sb and 2.9 Å for Ba", "note": "The lattice lengths are the unstrained crystal's, and the bare levels the strained film's.", "hse06_gap_eV": 1.17, "r2scan_rvv10_gap_without_spin_orbit_coupling_eV": 1.16, "spin_orbit_coupling_included": true, "bare_ionisation_energy_eV": 3.95, "bare_electron_affinity_eV": 2.78}, "fit": "4 cells of BaMg₂Sb₂(0001) on 1 of Ca₅P₃O₁₂F(0001), with [2-1-10] along [11-20], in 75.2 Å² and 186 atoms; the film is strained by −2.4% and −2.4% in the plane and +1.7% along its normal", "values": {"valence_offset_eV": 4.44, "conduction_offset_eV": -1.94, "work_of_separation_J_per_m2": 0.95, "shortest_distance_across_A": 1.99, "interface_dipole_eV": 1.21, "alignment": "straddling (type I), with the lower conduction edge in BaMg₂Sb₂ and the higher valence edge in BaMg₂Sb₂"}, "standard_errors": {}, "definitions": {"valence_offset_eV": "The film's valence edge less the substrate's.", "conduction_offset_eV": "The film's conduction edge less the substrate's.", "work_of_separation_J_per_m2": "The energy to part the interface into two relaxed slabs, with the film still strained.", "shortest_distance_across_A": "The shortest distance between an atom of the substrate and one of the film.", "interface_dipole_eV": "How far joining raises the film's levels against the substrate's, from where a common vacuum level puts them."}, "search": ["the learned potential PET-MAD, with D3's dispersion, relaxed 32 placings, and has a work of separation of 0.99 J/m² for this one", "Ca₅P₃O₁₂F ends, before relaxing and in one cell of its face, in Ca, O₃ at 0.5 Å, Ca₃P₃O₆F at 1.7 Å, O₃ at 3.0 Å (the cut goes through a plane of Ca₂, and leaves it partly filled, with Ca)", "BaMg₂Sb₂ ends, before relaxing and in one cell of its face, in Mg, Sb at 0.9 Å"], "other_endings": [], "bonding": "shortest distance across 1.99 Å (Mg–O, the film's atom first); contacts within 1.17 times their covalent radii and 0.7 Å of both atoms' shortest: Mg–O 4.0 per nm² at 1.99 Å, Sb–Ca 4.0 per nm² at 3.43–3.44 Å", "structure": {"cell_A": [[9.32, 0.0, 0.0], [-4.66, 8.071, 0.0], [0.0, 0.0, 57.6]], "symbols": "Ca O O O Ca Ca Ca P P P O O O O O O F O O O Ca Ca O O O Ca Ca Ca P P P O O O O O O F O O O Ca Ca O O O Ca Ca Ca P P P O O O O O O F O O O Ca Ca O O O Ca Ca Ca P P P O O O O O O F O O O Ca Ca O O O Ca Ca Ca P P P O O O O O O F O O O Ca Ca O O O Ca Ca Ca P P P O O O O O O F O O O Ca Mg Sb Ba Sb Mg Mg Sb Ba Sb Mg Mg Sb Ba Sb Mg Mg Sb Ba Sb Mg Mg Sb Ba Sb Mg Mg Sb Ba Sb Mg Mg Sb Ba Sb Mg Mg Sb Ba Sb Mg Mg Sb Ba Sb Mg Mg Sb Ba Sb Mg Mg Sb Ba Sb Mg Mg Sb Ba Sb Mg", "substrate_atoms": 126, "positions_from_the_learned_potential_A": [[-0.0, 5.38, 6.65], [1.78, 7.11, 6.8], [0.6, 2.98, 6.8], [-2.39, 6.06, 6.8], [3.58, 6.06, 8.14], [2.27, 0.08, 8.14], [8.11, 1.94, 8.14], [-2.68, 5.19, 8.04], [1.51, 3.16, 8.04], [1.17, 7.8, 8.04], [2.84, 2.43, 7.94], [5.79, 1.25, 7.95], [5.34, 4.39, 7.95], [-0.25, 7.18, 8.2], [-1.43, 4.27, 8.21], [1.67, 4.7, 8.2], [9.32, 0.0, 7.91], [0.73, 2.65, 9.28], [-2.73, 6.12, 9.28], [1.99, 7.37, 9.28], [4.66, 2.69, 9.52], [0.0, 5.38, 9.87], [3.88, 5.35, 10.27], [7.36, 2.03, 10.27], [2.74, 0.69, 10.27], [1.09, 2.0, 11.49], [2.38, 8.01, 11.49], [-3.47, 6.12, 11.49], [7.32, 2.97, 11.49], [3.09, 4.85, 11.49], [3.57, 0.25, 11.49], [1.67, 5.43, 11.5], [-0.88, 6.8, 11.5], [-0.79, 3.91, 11.5], [4.92, 1.0, 11.44], [6.0, 3.76, 11.44], [3.06, 3.31, 11.44], [-4.66, 8.07, 11.51], [2.78, 0.69, 12.73], [3.87, 5.31, 12.73], [7.33, 2.06, 12.73], [0.0, 5.38, 13.2], [4.66, 2.69, 13.21], [1.88, 7.38, 13.68], [0.79, 2.76, 13.68], [-2.67, 6.01, 13.68], [3.57, 6.06, 14.92], [2.28, 0.06, 14.92], [8.13, 1.95, 14.92], [-2.66, 5.1, 14.92], [1.58, 3.22, 14.92], [1.09, 7.83, 14.92], [2.99, 2.63, 14.92], [5.54, 1.28, 14.92], [5.44, 4.16, 14.92], [-0.27, 7.09, 14.92], [-1.34, 4.3, 14.92], [1.61, 4.76, 14.92], [0.0, 0.0, 14.92], [0.79, 2.76, 16.16], [-2.67, 6.01, 16.16], [1.88, 7.38, 16.16], [4.66, 2.69, 16.63], [0.0, 5.38, 16.64], [3.87, 5.31, 17.11], [7.33, 2.06, 17.11], [2.78, 0.69, 17.11], [1.09, 2.01, 18.35], [2.38, 8.01, 18.35], [-3.47, 6.12, 18.35], [7.32, 2.97, 18.35], [3.08, 4.85, 18.35], [3.57, 0.24, 18.35], [1.67, 5.44, 18.35], [-0.88, 6.79, 18.35], [-0.78, 3.91, 18.35], [4.93, 0.98, 18.35], [6.0, 3.77, 18.35], [3.05, 3.31, 18.35], [0.0, 0.0, 18.35], [2.78, 0.69, 19.59], [3.87, 5.31, 19.59], [7.33, 2.06, 19.59], [0.0, 5.38, 20.06], [4.66, 2.69, 20.07], [1.88, 7.38, 20.54], [0.79, 2.76, 20.54], [-2.67, 6.01, 20.54], [3.57, 6.06, 21.74], [2.28, 0.06, 21.74], [8.12, 1.95, 21.74], [-2.65, 5.1, 21.78], [1.57, 3.23, 21.78], [1.08, 7.82, 21.78], [3.0, 2.65, 21.79], [5.53, 1.27, 21.79], [5.46, 4.15, 21.79], [-0.27, 7.07, 21.81], [-1.33, 4.3, 21.82], [1.6, 4.77, 21.81], [9.32, 0.0, 21.79], [0.79, 2.75, 23.01], [-2.67, 6.02, 23.01], [1.88, 7.37, 23.01], [4.66, 2.69, 23.46], [0.0, 5.38, 23.64], [3.93, 5.32, 23.96], [7.31, 2.01, 23.96], [2.75, 0.75, 23.96], [1.06, 2.04, 25.12], [2.37, 7.97, 25.12], [-3.42, 6.14, 25.12], [7.35, 2.89, 25.22], [3.14, 4.92, 25.22], [3.49, 0.26, 25.22], [1.79, 5.62, 25.29], [-1.1, 6.81, 25.28], [-0.68, 3.71, 25.29], [4.88, 0.93, 25.24], [6.07, 3.76, 25.24], [3.03, 3.38, 25.24], [-4.66, 8.07, 25.17], [2.66, 0.84, 26.41], [4.06, 5.35, 26.41], [7.26, 1.89, 26.41], [4.67, 2.69, 26.87], [4.66, 0.0, 50.95], [6.99, 1.35, 50.34], [4.67, 2.7, 48.0], [4.67, 0.0, 45.78], [7.0, 1.35, 44.87], [4.67, 0.0, 42.87], [7.0, 1.35, 41.96], [4.67, 2.69, 39.73], [4.67, 0.0, 37.49], [7.0, 1.35, 36.59], [4.67, 0.0, 34.58], [7.0, 1.35, 33.68], [4.66, 2.69, 31.35], [4.93, 0.04, 29.09], [7.32, 1.58, 28.37], [0.0, 0.0, 50.95], [2.33, 1.35, 50.34], [0.01, 2.7, 48.0], [0.01, 0.0, 45.78], [2.34, 1.35, 44.87], [0.01, 0.0, 42.87], [2.34, 1.35, 41.96], [0.01, 2.69, 39.73], [0.01, 0.0, 37.49], [2.34, 1.35, 36.59], [0.01, 0.0, 34.58], [2.34, 1.35, 33.68], [-0.05, 2.71, 31.43], [0.01, 0.0, 29.3], [2.38, 0.96, 28.37], [2.33, 4.04, 50.95], [4.66, 5.38, 50.34], [2.34, 6.73, 48.0], [2.34, 4.04, 45.78], [4.67, 5.38, 44.87], [2.34, 4.04, 42.87], [4.67, 5.38, 41.96], [2.34, 6.73, 39.73], [2.34, 4.04, 37.49], [4.67, 5.38, 36.59], [2.34, 4.04, 34.58], [4.67, 5.38, 33.68], [2.35, 6.67, 31.43], [2.24, 3.79, 29.1], [4.31, 5.54, 28.37], [-2.33, 4.04, 50.95], [0.0, 5.38, 50.34], [-2.32, 6.73, 48.0], [-2.32, 4.04, 45.78], [0.01, 5.38, 44.87], [-2.32, 4.04, 42.87], [0.01, 5.38, 41.96], [-2.32, 6.73, 39.73], [-2.32, 4.04, 37.49], [0.01, 5.38, 36.59], [-2.32, 4.04, 34.58], [0.01, 5.38, 33.68], [-2.28, 6.77, 31.43], [6.83, 4.24, 29.1], [0.01, 5.38, 28.37]], "relaxed_positions_A": [[-0.0, 5.38, 6.65], [1.78, 7.11, 6.8], [0.6, 2.98, 6.8], [-2.39, 6.06, 6.8], [3.58, 6.06, 8.14], [2.27, 0.08, 8.14], [8.11, 1.94, 8.14], [-2.68, 5.19, 8.04], [1.51, 3.16, 8.04], [1.17, 7.8, 8.04], [2.84, 2.43, 7.94], [5.79, 1.25, 7.95], [5.34, 4.39, 7.95], [-0.25, 7.18, 8.2], [-1.43, 4.27, 8.21], [1.67, 4.7, 8.2], [9.32, 0.0, 7.91], [0.73, 2.65, 9.28], [-2.73, 6.12, 9.28], [1.99, 7.37, 9.28], [4.66, 2.69, 9.52], [0.0, 5.38, 9.87], [3.88, 5.35, 10.27], [7.36, 2.03, 10.27], [2.74, 0.69, 10.27], [1.09, 2.0, 11.49], [2.38, 8.01, 11.49], [-3.47, 6.12, 11.49], [7.32, 2.97, 11.49], [3.09, 4.85, 11.49], [3.57, 0.25, 11.49], [1.67, 5.43, 11.5], [-0.88, 6.8, 11.5], [-0.79, 3.91, 11.5], [4.92, 1.0, 11.44], [6.0, 3.76, 11.44], [3.06, 3.31, 11.44], [-4.66, 8.07, 11.51], [2.78, 0.69, 12.73], [3.87, 5.31, 12.73], [7.33, 2.06, 12.73], [0.0, 5.38, 13.2], [4.66, 2.69, 13.21], [1.88, 7.38, 13.68], [0.79, 2.76, 13.68], [-2.67, 6.01, 13.68], [3.57, 6.06, 14.92], [2.28, 0.06, 14.92], [8.13, 1.95, 14.92], [-2.66, 5.1, 14.92], [1.58, 3.22, 14.92], [1.09, 7.83, 14.92], [2.99, 2.63, 14.92], [5.54, 1.28, 14.92], [5.44, 4.16, 14.92], [-0.27, 7.09, 14.92], [-1.34, 4.3, 14.92], [1.61, 4.76, 14.92], [0.0, 0.0, 14.92], [0.79, 2.76, 16.16], [-2.67, 6.01, 16.16], [1.88, 7.38, 16.16], [4.66, 2.69, 16.63], [0.0, 5.38, 16.64], [3.87, 5.31, 17.11], [7.33, 2.06, 17.11], [2.78, 0.69, 17.11], [1.09, 2.01, 18.35], [2.38, 8.01, 18.35], [-3.47, 6.12, 18.35], [7.32, 2.97, 18.35], [3.08, 4.85, 18.35], [3.57, 0.24, 18.35], [1.67, 5.44, 18.35], [-0.88, 6.79, 18.35], [-0.78, 3.91, 18.35], [4.93, 0.98, 18.35], [6.0, 3.77, 18.35], [3.05, 3.31, 18.35], [0.0, 0.0, 18.35], [2.78, 0.69, 19.59], [3.87, 5.31, 19.59], [7.33, 2.06, 19.59], [0.0, 5.38, 20.06], [4.66, 2.69, 20.07], [1.88, 7.38, 20.54], [0.79, 2.76, 20.54], [-2.67, 6.01, 20.54], [3.57, 6.06, 21.77], [2.28, 0.06, 21.77], [8.13, 1.95, 21.77], [-2.65, 5.09, 21.78], [1.57, 3.23, 21.78], [1.08, 7.82, 21.78], [3.0, 2.66, 21.78], [5.52, 1.27, 21.78], [5.46, 4.14, 21.78], [-0.27, 7.07, 21.81], [-1.32, 4.3, 21.81], [1.6, 4.77, 21.81], [9.32, 0.0, 21.75], [0.79, 2.75, 23.01], [-2.67, 6.02, 23.01], [1.89, 7.38, 23.01], [4.66, 2.69, 23.49], [-0.0, 5.38, 23.65], [3.94, 5.28, 23.94], [7.27, 2.02, 23.95], [2.77, 0.77, 23.95], [1.06, 2.05, 25.14], [2.36, 7.97, 25.14], [-3.42, 6.13, 25.14], [7.34, 2.89, 25.22], [3.14, 4.92, 25.21], [3.49, 0.26, 25.22], [1.79, 5.61, 25.25], [-1.09, 6.81, 25.25], [-0.7, 3.72, 25.25], [4.88, 0.95, 25.25], [6.06, 3.75, 25.25], [3.04, 3.37, 25.25], [-4.66, 8.07, 25.05], [2.65, 0.82, 26.4], [4.04, 5.38, 26.4], [7.29, 1.88, 26.4], [4.66, 2.69, 26.9], [4.66, -0.0, 50.94], [6.99, 1.34, 50.33], [4.67, 2.69, 47.99], [4.67, -0.0, 45.77], [7.0, 1.34, 44.86], [4.67, -0.0, 42.86], [7.0, 1.34, 41.95], [4.67, 2.69, 39.72], [4.67, -0.0, 37.48], [7.0, 1.34, 36.58], [4.67, -0.0, 34.57], [7.0, 1.34, 33.67], [4.67, 2.69, 31.37], [4.93, 0.03, 29.05], [7.32, 1.58, 28.37], [0.0, -0.0, 50.94], [2.33, 1.34, 50.33], [0.01, 2.69, 47.99], [0.01, -0.0, 45.77], [2.34, 1.34, 44.86], [0.01, -0.0, 42.86], [2.34, 1.34, 41.95], [0.01, 2.69, 39.72], [0.01, -0.0, 37.48], [2.34, 1.34, 36.58], [0.01, -0.0, 34.57], [2.34, 1.34, 33.67], [-0.04, 2.72, 31.45], [-0.0, -0.0, 29.33], [2.37, 0.95, 28.37], [2.33, 4.03, 50.94], [4.66, 5.38, 50.33], [2.34, 6.73, 47.99], [2.34, 4.03, 45.77], [4.67, 5.38, 44.86], [2.34, 4.03, 42.86], [4.67, 5.38, 41.95], [2.34, 6.72, 39.72], [2.34, 4.03, 37.48], [4.67, 5.38, 36.58], [2.34, 4.03, 34.57], [4.67, 5.38, 33.67], [2.33, 6.67, 31.46], [2.22, 3.79, 29.04], [4.3, 5.55, 28.37], [-2.33, 4.03, 50.94], [0.0, 5.38, 50.33], [-2.32, 6.73, 47.99], [-2.32, 4.03, 45.77], [0.01, 5.38, 44.86], [-2.32, 4.03, 42.86], [0.01, 5.38, 41.95], [-2.32, 6.72, 39.72], [-2.32, 4.03, 37.48], [0.01, 5.38, 36.58], [-2.32, 4.03, 34.57], [0.01, 5.38, 33.67], [-2.28, 6.75, 31.45], [6.83, 4.26, 29.05], [0.0, 5.38, 28.23]], "largest_force_eV_per_A": 0.063}, "notes_on_the_results": {"warnings": ["Ca₅P₃O₁₂F's bare levels, and so the dipole, are those of its partly filled plane, and may be far from a real surface's. So may the line-up, where the crystals hardly bond."]}, "run_times": ["structure search with the learned potential PET-MAD and D3 (186 atoms): 352 s on 16 vCPUs (Intel Xeon).", "r²SCAN+rVV10 potentials and edges of a bulk crystal in our DFT code, 2 runs (5 to 42 atoms): 6 to 20 s each on 16 vCPUs (AMD EPYC).", "HSE06 band edges of a bulk crystal in our DFT code (42 atoms): 17 s on 60 vCPUs (AMD EPYC).", "HSE06 band edges of a bulk crystal in our DFT code (5 atoms): 8 s on 16 vCPUs (AMD EPYC).", "r²SCAN+rVV10 relaxation of a slab in our DFT code, 3 runs (60 to 186 atoms): 47 to 1,697 s each on 16 vCPUs (Intel Xeon).", "r²SCAN+rVV10 single point of a slab in our DFT code, 3 runs (60 to 186 atoms): 75 to 1,139 s each on 16 vCPUs (Intel Xeon)."]}